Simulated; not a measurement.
{"material": "amorphous Ta₄₄Al₂₆Si₂₀Ti₁₀ oxide", "family": "silicate, aluminate and oxynitride glasses", "design": {"Al": 26, "Mg": 0, "Sr": 0, "La": 0, "Y": 0, "Sc": 0, "Ta": 44, "Ti": 10, "nitrogen": 0}, "nominal_atomic_percent": {"Ta": 14.24, "Al": 8.41, "Si": 6.47, "Ti": 3.24, "O": 67.64}, "method": "One small cell of this glass, which a learned potential quenched from the melt. r²SCAN in the DFT code relaxed the atoms without spin, in a cell whose volume the potential had set, and HSE06 was run on the result. A gap lies between a cell's highest filled and lowest empty levels at Γ, so tail and defect states count. The formation energy is from the elements' crystals and O₂ and N₂ molecules, with no correction. The quench is many orders of magnitude faster than any real melt's, and the glass has no hydrogen or pores, so a deposited film may be denser or lighter. This composition may crystallise or unmix when it is really melted.", "check_against_measurements": "None of these values has been checked against measurements.", "atoms_in_the_cell": {"Al": 7, "O": 54, "Si": 6, "Ta": 11, "Ti": 2}, "shows_crystalline_order": false, "formation_energy_ev_per_atom": -2.985, "r2scan_gap_ev": 3.933, "hse06_gap_ev": 5.03, "relaxation": {"converged": true, "steps": 13, "energy_change_ev": -0.284, "largest_force_left_ev_per_angstrom": 0.015}, "structure_from_the_learned_potential": {"cubic_cell_side_angstrom": 10.616, "positions_angstrom": {"Al": [[1.304, 8.636, 3.543], [5.39, 3.243, 7.032], [3.413, 1.304, 8.436], [7.45, 1.836, 4.807], [0.56, 1.143, 7.303], [7.249, 4.798, 5.942], [9.099, 6.747, 0.178]], "O": [[5.597, 5.38, 10.372], [3.852, 3.857, 1.282], [7.904, 4.931, 4.319], [8.141, 8.275, 0.34], [0.425, 6.007, 8.006], [1.54, 8.028, 1.997], [5.28, 8.011, 8.394], [3.424, 2.198, 9.879], [6.991, 10.035, 8.373], [2.381, 4.527, 5.067], [8.4, 5.709, 9.475], [2.232, 8.671, 10.097], [5.555, 9.604, 10.49], [1.028, 5.195, 2.945], [9.428, 3.318, 2.015], [6.635, 0.301, 5.11], [1.463, 2.907, 0.962], [3.378, 1.306, 1.758], [2.847, 6.362, 0.444], [10.58, 9.731, 9.762], [9.135, 1.348, 4.977], [1.346, 8.728, 7.61], [9.626, 0.495, 7.687], [1.786, 0.446, 8.474], [0.197, 6.933, 0.061], [1.95, 10.341, 3.392], [10.438, 9.327, 4.2], [0.973, 2.472, 3.856], [5.366, 4.967, 6.517], [3.59, 5.979, 3.13], [9.794, 0.794, 2.329], [1.766, 7.176, 4.644], [8.908, 8.142, 8.381], [7.386, 3.21, 0.621], [7.155, 6.62, 6.651], [8.519, 5.837, 1.571], [8.654, 4.64, 6.996], [3.214, 6.652, 6.918], [7.337, 2.412, 3.123], [6.68, 3.004, 5.845], [8.482, 0.719, 10.372], [6.234, 3.362, 8.557], [4.414, 10.541, 8.264], [4.506, 10.081, 3.269], [7.022, 0.072, 1.871], [10.106, 7.1, 6.036], [7.01, 8.495, 3.228], [3.48, 1.647, 4.414], [5.121, 8.201, 5.526], [5.346, 7.47, 1.47], [5.946, 4.958, 2.39], [1.144, 2.784, 7.054], [1.186, 0.759, 5.696], [3.8, 2.417, 6.995]], "Si": [[5.518, 9.582, 8.872], [1.641, 7.475, 0.509], [2.233, 5.72, 3.918], [3.071, 2.568, 0.759], [1.38, 9.531, 9.047], [3.316, 0.589, 3.183]], "Ta": [[5.896, 9.442, 4.335], [8.829, 10.022, 8.943], [9.082, 6.39, 7.535], [10.56, 0.565, 4.109], [5.143, 6.892, 6.894], [8.209, 1.502, 1.474], [1.301, 7.076, 6.754], [4.422, 5.71, 1.348], [7.702, 4.464, 2.546], [2.246, 2.666, 5.54], [6.62, 8.831, 1.265]], "Ti": [[0.55, 3.528, 2.379], [6.954, 4.378, 9.835]]}}, "structure_relaxed_by_dft": {"cubic_cell_side_angstrom": 10.616, "positions_angstrom": {"Al": [[1.269, 8.625, 3.545], [5.388, 3.241, 7.057], [3.408, 1.281, 8.417], [7.45, 1.823, 4.818], [0.539, 1.19, 7.314], [7.241, 4.794, 5.971], [9.077, 6.734, 0.197]], "O": [[5.606, 5.331, 10.333], [3.781, 3.876, 1.21], [7.852, 4.993, 4.342], [8.118, 8.303, 0.292], [0.48, 6.014, 8.068], [1.56, 8.039, 2.0], [5.313, 8.01, 8.42], [3.449, 2.129, 9.884], [6.988, 10.063, 8.37], [2.369, 4.547, 5.064], [8.426, 5.723, 9.448], [2.228, 8.668, 10.079], [5.547, 9.659, 10.48], [1.081, 5.151, 2.904], [9.436, 3.394, 2.018], [6.602, 0.293, 5.091], [1.453, 2.776, 0.968], [3.437, 1.292, 1.778], [2.863, 6.391, 0.455], [10.562, 9.741, 9.762], [9.124, 1.306, 5.016], [1.309, 8.709, 7.6], [9.605, 0.531, 7.675], [1.766, 0.436, 8.456], [0.178, 6.95, 0.093], [1.912, 10.348, 3.392], [10.42, 9.34, 4.205], [0.961, 2.49, 3.889], [5.389, 4.966, 6.551], [3.618, 5.989, 3.113], [9.783, 0.852, 2.359], [1.766, 7.168, 4.62], [8.945, 8.195, 8.308], [7.384, 3.2, 0.645], [7.18, 6.613, 6.726], [8.438, 5.861, 1.574], [8.691, 4.644, 6.969], [3.263, 6.666, 6.91], [7.399, 2.442, 3.158], [6.692, 2.987, 5.876], [8.518, 0.724, 10.383], [6.268, 3.331, 8.567], [4.398, 10.51, 8.212], [4.453, 10.029, 3.292], [7.001, 0.128, 1.862], [10.146, 7.042, 6.057], [7.005, 8.577, 3.195], [3.457, 1.632, 4.427], [5.18, 8.168, 5.539], [5.422, 7.438, 1.391], [5.919, 4.906, 2.383], [1.147, 2.825, 7.075], [1.183, 0.816, 5.711], [3.791, 2.413, 7.007]], "Si": [[5.524, 9.599, 8.863], [1.644, 7.48, 0.506], [2.248, 5.732, 3.877], [3.061, 2.516, 0.756], [1.349, 9.519, 9.042], [3.288, 0.579, 3.2]], "Ta": [[5.876, 9.438, 4.327], [8.834, 10.031, 8.927], [9.08, 6.372, 7.558], [10.55, 0.579, 4.111], [5.165, 6.904, 6.929], [8.203, 1.512, 1.458], [1.3, 7.028, 6.793], [4.434, 5.677, 1.319], [7.683, 4.473, 2.584], [2.217, 2.681, 5.531], [6.611, 8.851, 1.211]], "Ti": [[0.554, 3.499, 2.348], [6.98, 4.345, 9.838]]}}, "run_times": ["a learned potential's quench at 7 K/ps in LAMMPS, 4 melts to a run, 4 runs (398 to 399 atoms): 3,572 to 4,182 s each on 4 vCPUs (AMD EPYC).", "a learned potential's quench of 6 small cells in LAMMPS (80 atoms): 170 s on 4 vCPUs (AMD EPYC).", "r²SCAN relaxation, 6 runs (78 to 81 atoms): 54 to 126 s each on 16 vCPUs (Intel Xeon).", "r²SCAN single point, 6 runs (78 to 81 atoms): 8 to 20 s each on 16 vCPUs (AMD EPYC, Intel Xeon).", "HSE06 single point, 6 runs (78 to 81 atoms): 25 to 41 s each on 16 vCPUs (Intel Xeon)."]}